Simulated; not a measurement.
{"property": "how strain changes a point defect's energies", "host": "β-Si3N4", "formula": "Si3N4", "defect": "C on a site of N paired with O on a site of N", "symbol": "C_N–O_N", "method": "Plane-wave PAW DFT, in a supercell of 168 sites with one k-point away from Γ, Gaussian smearing of 0.01 eV and no symmetry, at 0 K and without vibrations, dispersion or spin–orbit coupling. Each charge starts from its own lowest site, structure and spin, which a search of many sites, rebonded shapes and random moves had found in r²SCAN and HSE06, without strain and with an older build. HSE06 relaxed the atoms to 0.005 eV/Å without strain, and to 0.01 at each strain of the series. DD-r²SCAN and r²SCAN each moved the atoms again, without strain. Each method has its own lattice and elastic constants, and its cutoff's middle is 510 eV in HSE06, 570 eV in DD-r²SCAN and 570 eV in r²SCAN. DD-r²SCAN is a dielectric-dependent global hybrid on r²SCAN, whose 24.8% of exact exchange is the inverse of r²SCAN's optical permittivity. Each relaxed cell was searched for lower electronic states, with an open shell's net spin held. A strained one starts from the unstrained structure and magnetic order, so another form may come lower under strain. Dipoles come from the stress less the perfect supercell's, averaged over the defect's own symmetry. Charged formation energies have Kumagai and Oba's correction, with r²SCAN's static permittivity and its slope in the strain. Their dipoles take the band edge's own slope, in place of the program's estimated offset.", "known_error": "Against measurements, and as a share of their mean size, HSE06 missed the volumes of 12 dopants in Si, Ge, GaAs and diamond by 20% on average, the pressure shifts of 16 levels in Si, Ge, GaAs and InP by 19%, and the traceless dipoles of 6 defects in Si and diamond by 26%, with every clear sign right. Most of those levels' shifts are largely the band's own. No other host was checked, and so no oxide or nitride.", "definitions": "Strain and stress are positive in tension. The conventional cell's a lies along x and its b in the plane of x and y, and tensors are listed as xx, yy, zz, yz, xz and xy. The elastic dipole is minus the formation energy's slope in the strain, with the atoms' chemical potentials fixed. The relaxation volume is that energy's slope in the pressure, where 1 Å³ is 6.24 meV/GPa. It's the crystal's change of volume at a fixed number of sites. An atom's listed neighbours are only its nearest, and may leave out bonds that are over about a tenth longer. A charged defect's values depend on where its electrons go, and have the Fermi level tied to the valence band's top unless they name the conduction band. Where a strain splits either edge, dipoles and slopes take its mean, while the series takes the highest valence state and the lowest conduction one. Under biaxial strain the crystal is a film on the named plane with a free face, and under uniaxial stress a bar along the named direction with free sides, both by linear elasticity. Slopes are for the printed orientation under each equivalent plane or direction. The series takes at each sign the one that lowers the energy most, as if the defect could turn. Each charge is oriented and turned by itself, so the difference of two charges' printed slopes needn't be a level's. The values hold only for the printed form and its copies under the host's symmetry. Any form on an unlike site or along an unlike bond wasn't strained, though it can lie close in energy and have slopes of the other sign.", "notes": ["At the charge +2: In the search this pair lay above its separated parts at every Fermi level, so it isn't bound, and would last only while they can't move.", "At the charge +1: In the search this pair lay above its separated parts at every Fermi level, so it isn't bound, and would last only while they can't move.", "By the search it can also take the charge -2 and -1, at which it wasn't strained.", "All the methods share a supercell and k-point that needn't have the host's symmetry. Where an unpaired electron has nearly equal orbitals to choose from, that can pick one or turn the dipole."], "host_crystal": {"space_group": "P6_3/m", "a_b_c_Å": {"HSE06": [7.598, 7.598, 2.903], "DD-r²SCAN": [7.566, 7.566, 2.892], "r²SCAN": [7.605, 7.605, 2.906]}, "volume_per_atom_Å3": {"HSE06": 10.36, "DD-r²SCAN": 10.24, "r²SCAN": 10.4}, "bulk_modulus_GPa": {"HSE06": 257, "DD-r²SCAN": 269, "r²SCAN": 254}, "elastic_constants_in_HSE06_GPa": {"C11": 439, "C12": 199, "C13": 116, "C33": 571, "C44": 109, "C66": 120}, "band_gap_eV": {"HSE06": 5.78, "DD-r²SCAN": 7.01, "r²SCAN": 4.99}, "gap_under_pressure_meV_per_GPa": {"HSE06": 13.8, "DD-r²SCAN": 14.1, "r²SCAN": 14.4}, "dipole_to_add_per_unit_charge_for_the_conduction_band_in_HSE06_eV": [-4.3, -4.3, 21.1, 0.0, 0.0, 0.0]}, "states": [{"charge": 2, "net_spin_μB": 0, "structure_in_HSE06": {"point_group_within_0.1_Å": "3", "in_words": "One C has 1 N at 1.66 Å and 3 Si at 1.90 Å, and lies 0.66 Å from a site of N, which in the perfect crystal has 3 neighbours at a mean 1.73 Å. One O has 3 Si at 1.80 Å, and lies on a site of N, which in the perfect crystal has 3 neighbours at a mean 1.73 Å. The host's other largest moves are N by 0.59 Å.", "nearest_atoms_Å": ["C 0.00 0.00 -1.74", "O 0.00 0.00 1.74", "N 0.00 0.00 -3.40", "Si -0.21 -1.78 1.79", "Si -1.44 1.07 1.79", "Si 1.65 0.71 1.79", "Si -0.20 -1.80 -1.18", "Si -1.46 1.07 -1.18", "Si 1.66 0.73 -1.18"]}, "Bader_charges_and_volumes_in_HSE06": "C -1.84 e and 13.8 Å³; O -1.72 e and 12.9 Å³; the perfect host's N -2.39 e and 15.7 Å³; the perfect host's Si +3.19 e and 3.2 Å³", "elastic_dipole_eV": {"HSE06": [6.9, 6.9, -12.7, 0.0, 0.0, 0.0], "DD-r²SCAN": [7.2, 7.2, -13.3, 0.0, 0.0, 0.0], "r²SCAN": [7.4, 7.4, -12.3, 0.0, 0.0, 0.0]}, "relaxation_volume_Å3": {"HSE06": 0.6, "DD-r²SCAN": 0.5, "r²SCAN": 0.8}, "relaxation_volume_with_the_Fermi_level_at_the_conduction_band_Å3": {"HSE06": 5.0, "DD-r²SCAN": 5.0, "r²SCAN": 5.4}, "slopes_of_the_formation_energy": {"meV_per_%_of_biaxial_strain": {"(0 0 1)": {"HSE06": -191, "DD-r²SCAN": -196, "r²SCAN": -197}}, "meV_per_%_of_strain_under_uniaxial_stress": {"[1 0 0], [1 1 0], [0 1 0]": {"HSE06": -55, "DD-r²SCAN": -57, "r²SCAN": -57}}}}, {"charge": 1, "net_spin_μB": 1, "structure_in_HSE06": {"point_group_within_0.04_Å": "m", "in_words": "One C has 3 Si at 1.79 to 1.82 Å, and lies on a site of N, which in the perfect crystal has 3 neighbours at a mean 1.73 Å. One O has 3 Si at 1.78 to 1.80 Å, and lies on a site of N, which in the perfect crystal has 3 neighbours at a mean 1.73 Å. The largest moments, in μB, are 0.58 on C.", "nearest_atoms_Å": ["O -0.69 -1.21 0.00", "C 0.69 1.21 0.00", "Si -0.89 -2.98 0.00", "Si 0.97 -0.56 0.00", "Si -2.09 -0.09 0.00", "Si 0.71 2.22 -1.51", "Si 0.71 2.22 1.51"]}, "Bader_charges_and_volumes_in_HSE06": "C -2.29 e and 17.5 Å³; O -1.73 e and 12.3 Å³", "elastic_dipole_eV": {"HSE06": [2.1, 5.0, 5.7, 0.0, 0.0, -0.5], "DD-r²SCAN": [2.2, 5.2, 5.7, 0.0, 0.0, -0.5], "r²SCAN": [2.0, 4.8, 5.6, 0.0, 0.0, -0.5]}, "relaxation_volume_Å3": {"HSE06": 2.6, "DD-r²SCAN": 2.6, "r²SCAN": 2.6}, "relaxation_volume_with_the_Fermi_level_at_the_conduction_band_Å3": {"HSE06": 4.8, "DD-r²SCAN": 4.8, "r²SCAN": 4.9}, "slopes_of_the_formation_energy": {"meV_per_%_of_biaxial_strain": {"(0 0 1)": {"HSE06": -48, "DD-r²SCAN": -50, "r²SCAN": -46}}, "meV_per_%_of_strain_under_uniaxial_stress": {"[1 0 0]": {"HSE06": 6, "DD-r²SCAN": 7, "r²SCAN": 6}, "[1 1 0]": {"HSE06": -18, "DD-r²SCAN": -19, "r²SCAN": -17}, "[0 1 0]": {"HSE06": -30, "DD-r²SCAN": -31, "r²SCAN": -29}}}}, {"charge": 0, "net_spin_μB": 0, "structure_in_HSE06": {"point_group_within_0.1_Å": "m", "in_words": "One C has 3 Si at 1.71 to 1.76 Å, and lies on a site of N, which in the perfect crystal has 3 neighbours at a mean 1.73 Å. One O has 3 Si at 1.74 to 1.86 Å, and lies on a site of N, which in the perfect crystal has 3 neighbours at a mean 1.73 Å.", "nearest_atoms_Å": ["O -0.67 -1.22 0.00", "C 0.67 1.22 0.00", "Si 1.03 -0.46 0.00", "Si -0.88 -2.95 0.00", "Si 0.72 2.19 -1.46", "Si 0.72 2.19 1.46", "Si -2.02 -0.07 0.00"]}, "Bader_charges_and_volumes_in_HSE06": "C -2.89 e and 19.1 Å³; O -1.73 e and 12.3 Å³", "elastic_dipole_eV": {"HSE06": [-1.7, 6.0, 5.7, 0.0, 0.0, -0.9], "DD-r²SCAN": [-1.9, 6.3, 5.8, 0.0, 0.0, -0.8], "r²SCAN": [-1.6, 6.3, 5.6, 0.0, 0.0, -0.7]}, "relaxation_volume_Å3": {"HSE06": 2.0, "DD-r²SCAN": 2.0, "r²SCAN": 2.1}, "slopes_of_the_formation_energy": {"meV_per_%_of_biaxial_strain": {"(0 0 1)": {"HSE06": -19, "DD-r²SCAN": -21, "r²SCAN": -25}}, "meV_per_%_of_strain_under_uniaxial_stress": {"[1 0 0]": {"HSE06": 50, "DD-r²SCAN": 53, "r²SCAN": 49}, "[1 1 0]": {"HSE06": -22, "DD-r²SCAN": -26, "r²SCAN": -26}, "[0 1 0]": {"HSE06": -44, "DD-r²SCAN": -45, "r²SCAN": -44}}}}], "levels": [{"transition": "(+2/+1)", "notes": ["These charges' lowest forms are different centres, on unlike sites, along unlike axes or with their parts exchanged. So this level and its shifts hold only if the defect can move from one to the other.", "In r²SCAN it lies outside the gap."], "above_the_valence_band_eV": {"HSE06": 0.65, "DD-r²SCAN": 0.93, "r²SCAN": -0.2}, "growth_of_its_distance_from_the_valence_band_meV_per_GPa": {"HSE06": 13, "DD-r²SCAN": 13, "r²SCAN": 11}, "growth_of_its_distance_from_the_conduction_band_meV_per_GPa": {"HSE06": 1, "DD-r²SCAN": 1, "r²SCAN": 3}}, {"transition": "(+1/0)", "above_the_valence_band_eV": {"HSE06": 1.21, "DD-r²SCAN": 1.83, "r²SCAN": 0.68}, "growth_of_its_distance_from_the_valence_band_meV_per_GPa": {"HSE06": -4, "DD-r²SCAN": -4, "r²SCAN": -3}, "growth_of_its_distance_from_the_conduction_band_meV_per_GPa": {"HSE06": 18, "DD-r²SCAN": 18, "r²SCAN": 17}}], "agreement_of_the_methods": "Each of the defect's volumes and slopes has 3 methods. Of the 16 that aren't close to zero, they agree on every sign, and their range is a median 7% of the largest size. They agree on the order of the charges' volumes.", "series_in_HSE06": {"hydrostatic_pressure": {"volume_change_%": [-1.5, 0.0, 1.5], "pressure_GPa": [3.96, 0.0, -3.74], "band_gap_eV": [5.837, 5.784, 5.731], "charge_+2": {"change_in_formation_energy_meV": [11, 0, -19], "the_same_at_the_conduction_band_meV": [118, 0, -125], "mean_distance_from_C_to_its_1_nearest_N_Å": [1.65, 1.662, 1.673], "mean_distance_from_O_to_its_3_nearest_Si_Å": [1.787, 1.798, 1.81]}, "charge_+1": {"change_in_formation_energy_meV": [63, 0, -64], "the_same_at_the_conduction_band_meV": [116, 0, -117], "mean_distance_from_C_to_its_3_nearest_Si_Å": [1.801, 1.81, 1.819], "mean_distance_from_O_to_its_3_nearest_Si_Å": [1.774, 1.785, 1.796]}, "charge_0": {"change_in_formation_energy_meV": [47, 0, -50], "mean_distance_from_C_to_its_3_nearest_Si_Å": [1.734, 1.741, 1.747], "mean_distance_from_O_to_its_3_nearest_Si_Å": [1.78, 1.792, 1.804]}, "(+2/+1)_between_different_centres_above_the_valence_band_eV": [0.705, 0.654, 0.609], "(+1/0)_above_the_valence_band_eV": [1.19, 1.206, 1.219]}, "biaxial_strain_on_(0 0 1)": {"strain_%": [-2.0, -1.0, 0.0, 1.0, 2.0], "stress_GPa": [-12.24, -6.02, 0.0, 5.8, 11.34], "volume_change_per_unit_strain": 1.59, "band_gap_eV": [5.433, 5.61, 5.784, 5.918, 5.763], "rise_of_the_valence_top_beyond_its_mean_slope_meV": [2, 1, 0, 1, 4], "charge_+2": {"change_in_formation_energy_meV": [327, 180, 0, -210, -444], "the_same_at_the_conduction_band_meV": [-375, -168, 0, 58, -486], "mean_distance_from_C_to_its_1_nearest_N_Å": [1.642, 1.652, 1.662, 1.669, 1.675], "mean_distance_from_O_to_its_3_nearest_Si_Å": [1.762, 1.779, 1.798, 1.818, 1.838]}, "charge_+1": {"change_in_formation_energy_meV": [84, 45, 0, -51, -107], "the_same_at_the_conduction_band_meV": [-267, -129, 0, 83, -128], "mean_distance_from_C_to_its_3_nearest_Si_Å": [1.795, 1.802, 1.81, 1.817, 1.825], "mean_distance_from_O_to_its_3_nearest_Si_Å": [1.753, 1.768, 1.785, 1.802, 1.82]}, "charge_0": {"change_in_formation_energy_meV": [14, 13, 0, -25, -62], "mean_distance_from_C_to_its_3_nearest_Si_Å": [1.732, 1.736, 1.741, 1.745, 1.75], "mean_distance_from_O_to_its_3_nearest_Si_Å": [1.757, 1.774, 1.792, 1.811, 1.832]}, "(+2/+1)_between_different_centres_above_the_valence_band_eV": [0.41, 0.519, 0.654, 0.812, 0.991], "(+1/0)_above_the_valence_band_eV": [1.136, 1.174, 1.206, 1.232, 1.25]}, "uniaxial_stress_along_[1 0 0]_unless_another_is_named": {"strain_%": [-1.0, 0.0, 1.0], "stress_GPa": [-3.38, 0.0, 3.43], "volume_change_per_unit_strain": 0.46, "band_gap_eV": [5.732, 5.784, 5.831], "charge_+2": {"change_in_formation_energy_meV": [56, 0, -57], "the_same_at_the_conduction_band_meV": [-48, 0, 37], "mean_distance_from_C_to_its_1_nearest_N_Å": [1.659, 1.662, 1.664], "mean_distance_from_O_to_its_3_nearest_Si_Å": [1.793, 1.798, 1.804]}, "charge_+1": {"direction": ["[1 0 0]", null, "[0 1 0]"], "change_in_formation_energy_meV": [-5, 0, -31], "the_same_at_the_conduction_band_meV": [-57, 0, 16], "mean_distance_from_C_to_its_3_nearest_Si_Å": [1.811, 1.81, 1.814], "mean_distance_from_O_to_its_3_nearest_Si_Å": [1.78, 1.785, 1.791]}, "charge_0": {"direction": ["[1 0 0]", null, "[0 1 0]"], "change_in_formation_energy_meV": [-52, 0, -46], "mean_distance_from_C_to_its_3_nearest_Si_Å": [1.742, 1.741, 1.745], "mean_distance_from_O_to_its_3_nearest_Si_Å": [1.786, 1.792, 1.796]}, "(+2/+1)_between_different_centres_above_the_valence_band_eV": [0.593, 0.654, 0.68], "(+1/0)_above_the_valence_band_eV": [1.159, 1.206, 1.191]}}, "run_times": ["HSE06 relaxation and search for lower states of the perfect supercell, in the DFT code (168 atoms): 25 s on one H200.", "HSE06 relaxation and search for lower states, in the DFT code, 3 runs (168 atoms): 787 to 2,062 s each on 8 vCPUs (AMD EPYC, Intel Xeon).", "HSE06 relaxations and searches for lower states under strain of the perfect supercell, in the DFT code, 4 runs (168 atoms): 36 to 72 s each on one H200.", "HSE06 relaxations and searches for lower states under strain, in the DFT code (168 atoms): 13,695 s on 8 vCPUs (Intel Xeon).", "HSE06 relaxations and searches for lower states under strain, in the DFT code, 2 runs (168 atoms): 133 to 168 s each on one H100.", "DD-r²SCAN relaxation and search for lower states of the perfect supercell, in the DFT code (168 atoms): 33 s on one H100.", "DD-r²SCAN relaxation and search for lower states, in the DFT code, 3 runs (168 atoms): 28 to 41 s each on one H100.", "r²SCAN relaxation and search for lower states of the perfect supercell, in the DFT code (168 atoms): 95 s on 8 vCPUs (AMD EPYC).", "r²SCAN relaxation and search for lower states, in the DFT code, 3 runs (168 atoms): 226 to 534 s each on 8 vCPUs (Intel Xeon)."]}